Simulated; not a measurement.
{"formula": "YMn4Si2", "space_group": "P4_2/mnm", "property": "magnetic ground state among collinear orders", "method": {"name": "r²SCAN", "program": "dft", "known_error": "On metals of V to Ni other than oxides and halides in our tests, it told rightly whether a magnet has a net moment or is an antiferromagnet in 82 of 96, made strong magnets' net moments 14% too large on average, and gave moments to 13 of 22 that have no magnetic order. Its competing phases and elements may have used any of our builds. Put on one zero, their energies agreed within 0.13 meV per atom in nine of ten, but about one magnetic run in fifty ended in another state."}, "notes": ["The moments are spins alone, and a site's is that within a sphere whose radius is about 0.4 of its atom's shortest bond.", "Plain r²SCAN's moments in the antiferromagnetic metals that we tested were about right where the measured ones are large, but 1 to 2 μB too high where those are about 2 μB or less. Plain r²SCAN also gives moments, small or large, to many metals that have no magnetic order.", "r²SCAN's large moments on Mn made several metals' volumes over 5% too large in our tests."], "caution": "Some of these results are doubtful; see the notes after them.", "structure": {"cell": {"a": 7.607, "c": 3.874}, "sites": [["Y", "2a", 0, 0, 0], ["Mn", "8i", 0.1547, 0.588, 0], ["Si", "4f", 0.2873, 0.2873, 0]], "relaxed_in": "r²SCAN", "starting_structure": "a guess, made by putting other elements into another crystal's structure, and relaxing or resizing it with learned potentials"}, "values": {"magnetic_order": "antiferromagnetic", "kind_of_order_is_decided_in_this_method": true, "net_moment_μB_per_formula_unit": 0.0, "site_moments_μB": {"Y": [0.14, -0.14], "Mn": [3.43, -3.43]}, "list_of_orders": [{"order": "the ground state's order (spins opposed in all of the Mn–Mn pairs at 2.71 Å, none at 2.75 Å and none at 2.84 Å)", "energy_meV_per_magnetic_atom": -199}, {"order": "spins opposed in half of the Mn–Mn pairs at 2.71 Å, all at 2.75 Å and half at 2.84 Å", "energy_meV_per_magnetic_atom": -154}, {"order": "spins opposed in 3/4 of the Mn–Mn pairs at 2.71 Å, 1/4 at 2.75 Å and 1/4 at 2.84 Å", "energy_meV_per_magnetic_atom": -148}, {"order": "spins opposed in half of the Mn–Mn pairs at 2.71 Å, all at 2.75 Å and all at 2.84 Å", "energy_meV_per_magnetic_atom": -144}, {"order": "parallel spins", "energy_meV_per_magnetic_atom": 0}]}, "ground_state": {"method": "r²SCAN", "program": "dft", "energy_above_hull_meV_per_atom": 0}, "notes_on_the_results": {"notes": ["By their coarse meshes of k-points, the list's energies can be several meV off.", "Spins are parallel out to 2.71 Å, and opposed in all of the Mn–Mn pairs at 2.72 Å and in none at 2.77 Å. The spins form alternating (001) layers, 1.9 Å apart.", "This is the lowest state found from 37 collinear starts. The list's distances and energies, per Mn, are from rougher runs with fewer k-points, on the structure relaxed from parallel spins. With the two compared states relaxed and with the full k-points, this state lies 218 meV per Mn below parallel spins. The list leaves out further states, from −143 up."]}}